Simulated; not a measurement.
{"subject": "Segregation of B to the Σ17 (410)[001] symmetric tilt boundary of Cu (fcc)", "series": ["Guests at the Σ17 (410)[001] symmetric tilt boundary of Cu (fcc), in which the guest changes", "B at the grain boundaries of Cu (fcc), in which the boundary changes", "B at the Σ17 (410)[001] symmetric tilt boundary of fcc metals, in which the host changes"], "method": "Plane-wave PAW r²SCAN, at a cutoff of 450 eV, with no spin–orbit coupling, zero-point energy or entropy. The periodic cell has 162 sites and one guest for every 0.79 nm² of the boundary, 9.1 Å from its images. Its size is fixed, and its second boundary, whose atoms are held, is 12.0 Å away. The learned potential PET-MAD proposed forms at the boundary from 64 starts. r²SCAN relaxed 7 of those forms, mostly the likeliest to be lowest. The perfect crystal, in a cell of 108 sites, was searched likewise. The starts had the guest both on sites and in holes, and an atom that it replaces goes to the perfect crystal. A guest beside a vacancy wasn't tried, and a large one may lie lower there. Relaxations ran to 0.015 eV/Å, looser than the program's default, on 4 k-points with a Gaussian smearing of 0.25 eV. Each energy is a single point on 32 k-points, at a smearing of 0.15 eV, with a search for lower electronic states, extrapolated to no smearing. In those the program solves a few k-points and interpolates to the rest, which isn't its default, and the search's trials take a coarser mesh. The other cells' meshes are about as dense. The other methods are such single points on r²SCAN's lowest structures, scaled to their own volume of Cu: PBEsol (360 eV, lengths × 0.9964) and RPBE (360 eV, lengths × 1.0269). Neighbours are an element's atoms up to 1.25 times as far as its nearest. A segregation energy is a form's energy less that of the guest's lowest form in the perfect crystal, so a negative one means that the boundary binds it. Whether the guest would dissolve or precipitate isn't tested.", "known_errors": "In our tests on 14 cases in metals, twice the area moved the lowest segregation energy by 0.04 eV on average (6% of the mean size, and at most 0.20 eV), and the change in the work of separation by 0.05 eV on average (5% of the mean size, and at most 0.39 eV). Harder searches on other potentials found a form over 0.05 eV lower, in the bulk or at the boundary, in none of 40 random cases, and on the faces in 1 of 40.", "lab_check": "This sort missed its lab check, of segregation energies in metals. Differences between guests' enthalpies in one metal were off by 0.43 eV, or 139% of their measured size. The median of three of our higher-energy boundaries stood for a polycrystal. Ours is the lowest site's energy at 0 K, while a measurement is made hot, and averages over many sites.", "clean_boundary": {"method": "r²SCAN", "crystal": "fcc", "sigma": 17, "disorientation_deg": 28.07, "energy_J_m2": 0.984, "excess_volume_A": 0.25, "work_of_separation_J_m2": 2.79, "roomiest_hole_radius_A": 2.03, "roomiest_hole_radius_in_the_bulk_A": 1.79, "repeat_in_coincidence_cells": 1, "found_by": "A search of 1,750 trials on interatomic potentials, ranked by the learned PET-MAD, varied the grains' slide, the boundary's number of atoms and its repeat, at the crystal's composition. r²SCAN relaxed the lowest candidates, and this is the lowest of those that ended soundly, or the simplest that ties with it."}, "in_the_perfect_crystal": [{"form": "interstitial", "r²SCAN": {"nearest_site_of_the_clean_cell_A": 1.79, "guest_to_neighbours_A": {"Cu": [1.94, 1.94, 1.94, 1.94, 1.94, 1.94]}, "guest_Voronoi_volume_A3": 7.3, "largest_move_of_the_host_A": 0.15, "guest_Bader_charge_e": -0.25}}, {"form": "in place of Cu", "r²SCAN": {"site_without_the_guest": {"neighbours": "12 Cu at a mean 2.53 Å", "Voronoi_volume_A3": 11.4}, "guest_to_neighbours_A": {"Cu": [2.45, 2.45, 2.45, 2.46, 2.46, 2.46, 2.47, 2.47, 2.47, 2.47, 2.47, 2.48]}, "guest_Voronoi_volume_A3": 10.6, "largest_move_of_the_host_A": 0.07, "guest_Bader_charge_e": -0.37, "above_the_lowest_eV": 0.14}}], "at_the_boundary": [{"form": "interstitial, on the plane", "such_places_per_nm2": 3.79, "r²SCAN": {"nearest_site_of_the_clean_cell_A": 1.99, "guest_to_neighbours_A": {"Cu": [2.11, 2.12, 2.16, 2.16, 2.16, 2.16, 2.16, 2.34, 2.35]}, "guest_Voronoi_volume_A3": 8.3, "largest_move_of_the_host_A": 0.13, "guest_Bader_charge_e": -0.35, "segregation_energy_eV": -1.56}}, {"form": "interstitial, on the plane", "such_places_per_nm2": 3.79, "r²SCAN": {"nearest_site_of_the_clean_cell_A": 1.78, "guest_to_neighbours_A": {"Cu": [1.98, 2.01, 2.01, 2.02, 2.02, 2.2, 2.2]}, "guest_Voronoi_volume_A3": 7.9, "largest_move_of_the_host_A": 0.24, "guest_Bader_charge_e": -0.36, "segregation_energy_eV": -1.2}}, {"form": "in place of Cu, on the plane (the tightest site)", "such_places_per_nm2": 3.79, "r²SCAN": {"site_without_the_guest": {"neighbours": "10 Cu at a mean 2.42 Å", "Voronoi_volume_A3": 10.8}, "guest_to_neighbours_A": {"Cu": [2.19, 2.19, 2.19, 2.19, 2.2, 2.2, 2.41, 2.44, 2.5, 2.5]}, "guest_Voronoi_volume_A3": 9.1, "largest_move_of_the_host_A": 0.22, "guest_Bader_charge_e": -0.38, "segregation_energy_eV": -1.2}}, {"form": "interstitial, 1.4 Å from the plane", "such_places_per_nm2": 7.59, "r²SCAN": {"nearest_site_of_the_clean_cell_A": 1.4, "guest_to_neighbours_A": {"Cu": [1.99, 2.07, 2.09, 2.09, 2.13, 2.26, 2.27]}, "guest_Voronoi_volume_A3": 8.6, "largest_move_of_the_host_A": 0.59, "guest_Bader_charge_e": -0.3, "segregation_energy_eV": -1.16}}, {"form": "on a site of Cu, whose atom it has pushed into a hole, 1.1 Å from the plane", "such_places_per_nm2": 7.59, "r²SCAN": {"site_without_the_guest": {"neighbours": "10 Cu at a mean 2.48 Å", "Voronoi_volume_A3": 11.9}, "guest_off_that_site_A": 0.43, "guest_to_neighbours_A": {"Cu": [2.1, 2.11, 2.13, 2.14, 2.17, 2.24, 2.27, 2.35, 2.55]}, "guest_Voronoi_volume_A3": 8.9, "largest_move_of_the_host_but_for_the_pushed_atom_A": 0.65, "guest_Bader_charge_e": -0.35, "segregation_energy_eV": -0.98}}, {"form": "in place of Cu, 1.1 Å from the plane", "such_places_per_nm2": 7.59, "r²SCAN": {"site_without_the_guest": {"neighbours": "10 Cu at a mean 2.48 Å", "Voronoi_volume_A3": 11.9}, "guest_off_that_site_A": 0.41, "guest_to_neighbours_A": {"Cu": [2.09, 2.12, 2.15, 2.15, 2.24, 2.24, 2.32, 2.32]}, "guest_Voronoi_volume_A3": 9.6, "largest_move_of_the_host_A": 0.59, "guest_Bader_charge_e": -0.32, "segregation_energy_eV": -0.96}}], "lowest_form": {"segregation_energy_eV": {"r²SCAN": -1.56, "PBEsol": -1.64, "RPBE": -1.23}, "agreement": "The methods agree on the sign. In r²SCAN, PBEsol and RPBE the boundary binds the guest. They span 0.41 eV, or 25% of the largest."}, "cohesion": {"method": "The cell is parted at the weakest cut that was found for the clean boundary (others may be as weak) by 13 Å of vacuum, with a dipole correction, and relaxed. The change in the work of separation is the guest's energy on the faces less that in its lowest form at the boundary (Rice and Wang's measure), so a positive one strengthens it and a negative one embrittles it. This is ideal brittle parting, with no plasticity, and it matters only as far as the guest gathers there. r²SCAN relaxed 3 of the potential's forms on the faces.", "lab_check": "This sort passed its lab check, of the sign of a guest's effect on cohesion in metals. Most of those measurements are loose, and the size of the change is unchecked.", "with_the_guest_in_its_lowest_form_on_or_just_under_either_face": {"form": "added, 0.3 Å beneath the outermost plane of a face", "r²SCAN": {"guest_to_neighbours_A": {"Cu": [2.03, 2.05, 2.05, 2.14, 2.22, 2.22]}, "largest_move_of_the_host_A": 0.34, "guest_Bader_charge_e": -0.31, "change_in_work_function_eV": 0.11, "segregation_energy_eV": -1.08}, "change_in_work_of_separation_eV_per_guest": {"r²SCAN": 0.48, "PBEsol": 0.56, "RPBE": 0.51}, "at_this_coverage": {"r²SCAN": {"J_m2": 0.1, "percent_of_the_clean_work": 3.5}}, "agreement": "The methods agree on the sign. In r²SCAN, PBEsol and RPBE it raises the work of separation of the boundary. They span 0.08 eV, or 14% of the largest."}, "with_the_guest_left_where_that_cut_finds_it": "the same form"}, "structure": {"about": "The lowest form at the boundary, relaxed in r²SCAN, in Å, from the guest outwards. The boundary is normal to z.", "cell": [[5.363, -7.371, 0.0], [5.363, 7.371, 0.0], [0.0, 0.0, 23.923]], "atoms": "B 0.00 0.00 0.00; Cu 0.00 1.32 -1.65; Cu -0.01 1.32 1.66; Cu 0.00 -2.16 -0.01; Cu 1.73 -0.52 1.17; Cu -1.74 -0.52 -1.17; Cu 1.75 -0.52 -1.16; Cu -1.74 -0.52 1.17; Cu 1.69 1.62 0.00; Cu -1.70 1.62 0.00; Cu 0.00 -0.94 -2.80; Cu -0.01 -0.94 2.82; Cu 0.00 3.51 0.00; Cu 1.81 0.88 -3.24; Cu -1.82 0.88 -3.23; Cu 1.80 0.88 3.24; Cu -1.82 0.88 3.24; Cu 1.79 -2.65 -2.21; Cu -1.79 -2.65 -2.21; Cu 1.78 -2.65 2.22; Cu -1.80 -2.66 2.22; Cu 1.78 3.11 1.87; Cu 1.78 3.12 -1.86; Cu -1.79 3.11 -1.86; Cu -1.79 3.11 1.87; Cu 3.55 1.26 1.51; Cu 3.55 1.27 -1.50; Cu -3.56 1.26 -1.50; Cu -3.55 1.26 1.51; Cu 3.55 -2.07 0.04; Cu -3.56 -2.07 0.00; Cu 1.82 -3.97 0.01; Cu -1.83 -3.97 0.01; Cu -0.01 2.64 -3.66; Cu -0.01 2.64 3.67; Cu 3.56 -0.94 2.73; Cu 3.56 -0.94 -2.73; Cu -3.57 -0.94 -2.72; Cu -3.57 -0.94 2.73; Cu 0.00 -4.26 -1.84; Cu -0.01 -4.26 1.85; Cu -0.01 0.43 -4.90; Cu -0.01 0.43 4.92; Cu 1.79 -1.34 -4.45; Cu -1.80 -1.33 -4.44; Cu 1.79 -1.33 4.46; Cu -1.81 -1.33 4.46; Cu -0.01 -3.06 -4.03; Cu -0.01 -3.06 4.04; Cu -0.01 4.73 -2.21; Cu -0.01 4.73 2.22; Cu 0.00 -5.75 0.01; Cu 1.79 2.18 -5.37; Cu -1.81 2.17 -5.37; Cu 1.79 2.17 5.38; Cu -1.81 2.17 5.38; Cu 3.58 0.42 -4.90; Cu 3.58 0.42 4.91; Cu -3.60 0.42 -4.90; Cu -3.60 0.42 4.91; Cu 1.79 4.32 -4.03; Cu -1.80 4.32 -4.03; Cu 1.79 4.32 4.04; Cu -1.80 4.32 4.04; Cu 1.77 -4.76 -3.61; Cu -1.79 -4.76 -3.61; Cu 1.77 -4.76 3.62; Cu -1.79 -4.76 3.62; Cu -0.01 -1.75 -6.18; Cu -0.01 -1.75 6.19; Cu 1.78 -0.02 -6.61; Cu -1.80 -0.02 -6.61; Cu 1.78 -0.02 6.62; Cu -1.80 -0.02 6.62; Cu -0.01 6.86 -1.15; Cu 0.00 6.86 1.16; Cu 1.77 -3.48 -5.78; Cu -1.79 -3.48 -5.78; Cu 1.77 -3.48 5.79; Cu -0.01 3.91 -5.79; Cu -1.79 -3.48 5.79; Cu -0.01 3.91 5.80; Cu 0.00 -6.50 -3.18; Cu 0.00 -6.50 3.19; Cu -0.01 1.73 -7.07; Cu -0.01 1.73 7.08; Cu 3.57 -1.76 -6.19; Cu 3.57 -1.75 6.20; Cu -3.58 -1.75 -6.19; Cu -3.59 -1.75 6.20; Cu -0.01 -5.21 -5.35; Cu -0.01 -5.21 5.36; Cu -0.01 6.03 -4.43; Cu -0.01 6.04 4.44; Cu 3.57 1.72 -7.07; Cu 3.57 1.72 7.08; Cu -3.59 1.72 -7.07; Cu -3.59 1.72 7.08; Cu -0.01 -0.47 -8.34; Cu -0.01 -0.47 8.36; Cu 1.77 -2.18 -7.93; Cu -1.80 -2.18 -7.93; Cu 1.77 -2.17 7.95; Cu -1.80 -2.18 7.95; Cu -0.01 -3.89 -7.52; Cu -0.01 -3.89 7.54; Cu 1.78 3.48 -7.53; Cu -1.80 3.48 -7.53; Cu 1.78 3.48 7.54; Cu -1.80 3.48 7.54; Cu 1.77 1.27 -8.75; Cu -1.80 1.27 -8.75; Cu 1.77 1.27 8.77; Cu -1.80 1.27 8.77; Cu 3.56 -0.48 -8.35; Cu -3.59 -0.48 -8.35; Cu 3.56 -0.48 8.36; Cu -3.59 -0.48 8.36; Cu -0.01 5.20 -7.94; Cu -0.01 5.20 7.95; Cu -0.01 3.08 -9.22; Cu -0.01 3.08 9.24; Cu -0.01 7.34 -6.61; Cu -0.01 7.34 6.62; Cu -0.01 -2.58 -9.76; Cu -0.02 -2.58 9.78; Cu 1.77 -0.97 -10.10; Cu -1.80 -0.97 -10.10; Cu 1.77 -0.97 10.12; Cu -1.80 -0.97 10.12; Cu 1.77 -4.29 -9.22; Cu -1.80 -4.29 -9.23; Cu 1.77 -4.29 9.24; Cu -1.80 -4.29 9.24; Cu -0.01 0.87 -10.42; Cu -0.01 0.87 10.44; Cu -0.01 -6.11 -8.76; Cu -0.01 -6.11 8.77; Cu 1.77 4.79 -9.76; Cu -1.80 4.79 -9.76; Cu 1.77 4.79 9.78; Cu -1.80 4.79 9.78; Cu 3.56 0.87 -10.42; Cu -3.59 0.87 -10.42; Cu 3.56 0.87 10.44; Cu -3.59 0.87 10.44; Cu 1.77 2.65 -10.80; Cu -1.80 2.65 -10.80; Cu 1.77 2.65 10.82; Cu -1.80 2.65 10.82; Cu -0.01 -4.72 -10.80; Cu -0.01 -4.72 10.82; Cu -0.02 6.40 -10.10; Cu -0.02 6.40 10.12; Cu -0.01 -1.29 -11.95; Cu 1.77 0.51 -11.95; Cu -1.80 0.51 -11.95; Cu 1.77 -3.14 -11.95; Cu -1.80 -3.14 -11.95; Cu 3.56 -1.29 -11.95; Cu -3.59 -1.29 -11.95; Cu -0.02 4.23 -11.95; Cu -0.02 -6.86 -11.95"}, "run_times": ["relaxations with the learned potential PET-MAD, which propose the guest's sites, 4 runs (108 to 162 atoms): 211 to 400 s each on 16 vCPUs (AMD EPYC).", "r²SCAN relaxation, 17 runs (108 to 163 atoms): 95 to 515 s each on 8 vCPUs (AMD EPYC, Intel Xeon).", "r²SCAN single point, with a search for lower electronic states, in the DFT code, 7 runs (108 to 163 atoms): 354 to 2,689 s each on 16 vCPUs (AMD EPYC, Intel Xeon).", "r²SCAN single point, with a search for lower electronic states, in the DFT code, 3 runs (109 to 162 atoms): 45 to 83 s each on one H200.", "r²SCAN single point, with a search for lower electronic states, in the DFT code, 3 runs (108 to 163 atoms): 37 to 81 s each on one H100.", "PBEsol stresses of the perfect crystal, for its lattice, in the DFT code (1 atoms): 4 s on 16 vCPUs (AMD EPYC).", "PBEsol single point, with a search for lower electronic states, in the DFT code, 2 runs (108 to 109 atoms): 319 to 553 s each on 8 vCPUs (AMD EPYC).", "RPBE stresses of the perfect crystal, for its lattice, in the DFT code (1 atoms): 5 s on 16 vCPUs (AMD EPYC).", "RPBE single point, with a search for lower electronic states, in the DFT code, 2 runs (108 to 109 atoms): 466 to 573 s each on 8 vCPUs (AMD EPYC).", "PBEsol single point, with a search for lower electronic states, in the DFT code, 2 runs (163 atoms): 30 to 35 s each on one H100.", "PBEsol single point, with a search for lower electronic states, in the DFT code (162 atoms): 546 s on 16 vCPUs (AMD EPYC).", "RPBE single point, with a search for lower electronic states, in the DFT code, 2 runs (163 atoms): 27 to 38 s each on one H100.", "RPBE single point, with a search for lower electronic states, in the DFT code (162 atoms): 647 s on 16 vCPUs (Intel Xeon).", "r²SCAN relaxation (162 atoms): 13 s on one H200.", "r²SCAN relaxation, 5 runs (161 to 163 atoms): 231 to 501 s each on 16 vCPUs (AMD EPYC, Intel Xeon).", "r²SCAN relaxation, 3 runs (161 to 162 atoms): 13 to 16 s each on one H100.", "PBEsol single point, with a search for lower electronic states, in the DFT code (162 atoms): 30 s on one H200.", "RPBE single point, with a search for lower electronic states, in the DFT code (162 atoms): 32 s on one H200."]}